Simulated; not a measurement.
{"material": "P31c Si₃N₄(10-10) on Fd-3m Ge(110)", "family": "junctions of semiconductors and insulators", "design": {"substrate": "Ge", "film": "Si3N4 P31c", "fit": 1}, "method": "One abrupt interface between two stoichiometric slabs in vacuum, at 0 K, with the film strained to the substrate. Indices are on the axes of each space group's standard setting. Each crystal was relaxed beforehand in r²SCAN+rVV10 in VASP. The learned potential PET-MAD ranked its faces and endings, and with D3 chose the arrangement, and but for magnetic metals and some other magnets set the film's thinning and inner displacements and each slab's far face, which DFT holds as they are. r²SCAN+rVV10 in our DFT code (PAW, 480 eV, dipole correction) relaxed up to 6 Å on each side of the interface, and the same atoms of each slab alone, for up to three pairs of endings. The values are those of the pair with the highest work of separation less the cost of its two cuts, which is the potential's less what the bare slabs gain in DFT. Band edges are those of the unstrained bulk crystals in HSE06, plus any spin–orbit shift from r²SCAN in VASP, lined up by the atoms' potentials in each slab's middle, and followed to the interface along any field there.", "check_against_measurements": {"summary": "The valence offsets were compared with published measurements on 103 pairs, whatever face was measured, and the conduction offsets on 40, many of them derived from measured gaps. They were 0.91 and 0.93 eV off (root mean square). Half of the valence offsets were within 0.38 eV, but 19 missed by over 1 eV, and the worst by 3.9 eV. Sorted afterwards, those with a face that is said to be made neutral by a partly filled plane, or with a warning of a field, did no better than predicting no change, and those with a gap of over 6 eV were about 1.2 eV off. The work and the dipole are unchecked. About a fifth of the library was added after this comparison: most of its magnets, ordered alloys and semimetals, every crystal of over 24 atoms, and those with Pr, Nd or a noble gas.", "properties": {"valence offset": {"bar": "missed, with a mean error in a change of 0.92 eV, against a bar of 0.35 and 1.76 for predicting no change", "least_change_taken_as_resolved": "0.95 eV"}, "conduction offset": {"bar": "missed, with a mean error in a change of 0.70 eV, against a bar of 0.35 and 1.42 for predicting no change", "least_change_taken_as_resolved": "0.95 eV"}}}, "known_limit": "Our DFT code often warns that a k-mesh, which is shifted off Γ, lacks the crystal's symmetry. For 107 bulk crystals with that warning, the HSE06 gaps were within 0.1 eV of VASP's. Its effect on the slabs is untested.", "warnings": ["Only those faces of Si₃N₄ that have small cells were tried, so it may have one of lower energy.", "Nothing tests how far the two crystals would react in time, or whether this interface could be grown. Other faces, endings or oxygen contents can give very different values."], "caution": "Some of these results are doubtful; see the notes after them.", "substrate": {"formula": "Ge", "space_group": "Fd-3m", "lattice_lengths_A": [5.658, 5.658, 5.658], "face": "(110)", "cells_in_the_ending": 1, "outer_planes_before_relaxing": "Ge₂, Ge₂ at 2.0 Å", "hse06_gap_eV": 0.67, "r2scan_rvv10_gap_without_spin_orbit_coupling_eV": 0.44, "spin_orbit_coupling_included": true, "bare_ionisation_energy_eV": 4.75, "bare_electron_affinity_eV": 4.08}, "film": {"formula": "Si3N4", "space_group": "P31c", "lattice_lengths_A": [7.744, 7.744, 5.614], "face": "(10-10)", "cells_in_the_ending": 1, "outer_planes_before_relaxing": "Si, SiN at 0.7 Å, N₄ at 1.2 Å, Si at 1.7 Å (the cut goes through a plane of Si₂, and leaves it partly filled, with Si)", "on_the_relaxed_bare_face": "each element's outermost atom lies at a depth of 0.0 Å for Si and 0.2 Å for N", "note": "The lattice lengths are the unstrained crystal's, and the bare levels the strained film's.", "hse06_gap_eV": 6.14, "r2scan_rvv10_gap_without_spin_orbit_coupling_eV": 5.31, "spin_orbit_coupling_included": false, "bare_ionisation_energy_eV": 6.75, "bare_electron_affinity_eV": 0.6}, "fit": "1 cell of Si₃N₄(10-10) on 2 of Ge(110), with [0001] along [001], in 45.3 Å² and 132 atoms; the film is strained by +3.3% and +0.8% in the plane and −1.3% along its normal", "values": {"valence_offset_eV": -2.1, "conduction_offset_eV": 3.37, "work_of_separation_J_per_m2": 1.82, "shortest_distance_across_A": 1.88, "interface_dipole_eV": -0.11, "alignment": "straddling (type I), with the lower conduction edge in Ge and the higher valence edge in Ge"}, "standard_errors": {}, "definitions": {"valence_offset_eV": "The film's valence edge less the substrate's.", "conduction_offset_eV": "The film's conduction edge less the substrate's.", "work_of_separation_J_per_m2": "The energy to part the interface into two relaxed slabs, with the film still strained.", "shortest_distance_across_A": "The shortest distance between an atom of the substrate and one of the film.", "interface_dipole_eV": "How far joining raises the film's levels against the substrate's, from where a common vacuum level puts them."}, "search": ["the learned potential PET-MAD, with D3's dispersion, relaxed 32 placings of 2 pairs of endings, and has a work of separation of 1.85 J/m² for this one", "Ge ends, before relaxing and in one cell of its face, in Ge₂, Ge₂ at 2.0 Å", "Si₃N₄ ends, before relaxing and in one cell of its face, in Si, SiN at 0.7 Å, N₄ at 1.2 Å, Si at 1.7 Å (the cut goes through a plane of Si₂, and leaves it partly filled, with Si)", "the far face of Ge, away from the interface, is capped with hydrogen, which the count of atoms includes"], "other_endings": ["in the same DFT with Si₃N₄ ending in N₂, Si₂N at 0.5 Å, Si at 1.1 Å, Si at 1.7 Å (the cut goes through a plane of N₄, and leaves it partly filled, with N₂), which ranks 0.17 J/m² behind: valence offset −2.40 eV, conduction offset +3.07 eV, dipole +2.28 eV and work of separation 2.19 J/m², with a bare ionisation energy of 9.44 eV for Si₃N₄ and N–Ge nearest across (its joined cell's furthest atom, of Ge, moved 0.89 Å; less sure, for states deep in a bare slab's gap)"], "bonding": "shortest distance across 1.88 Å (N–Ge, the film's atom first); contacts within 1.17 times their covalent radii and 0.7 Å of both atoms' shortest: N–Ge 4.4 per nm² at 1.88–1.92 Å, Si–Ge 4.4 per nm² at 2.40–2.42 Å", "structure": {"cell_A": [[0.0, 5.658, 0.0], [-8.002, 0.0, 0.0], [0.0, 0.0, 56.0]], "symbols": "Ge Ge Ge Ge Ge Ge Ge Ge Ge Ge Ge Ge Ge Ge Ge Ge Ge Ge Ge Ge Ge Ge H H Ge Ge Ge Ge Ge Ge Ge Ge Ge Ge Ge Ge Ge Ge Ge Ge Ge Ge Ge Ge Ge Ge H H Si Si N N N N N Si Si Si Si N N N N N N Si Si Si Si N N N N N Si Si Si Si N N N N N Si Si Si Si N N N N N N Si Si Si Si N N N N N Si Si Si Si N N N N N Si Si Si Si N N N N N N Si Si Si Si N N N N N Si Si", "substrate_atoms": 48, "positions_from_the_learned_potential_A": [[-2.0, 4.23, 8.28], [-4.0, 2.85, 8.28], [-4.0, 1.42, 10.25], [-2.0, 0.0, 10.25], [-2.0, 4.25, 12.25], [-4.0, 2.83, 12.25], [-4.0, 1.41, 14.25], [-2.0, 5.66, 14.25], [-2.0, 4.24, 16.25], [-4.0, 2.83, 16.25], [-4.0, 1.41, 18.25], [-2.0, 0.0, 18.25], [-2.0, 4.24, 20.25], [-4.0, 2.83, 20.25], [-4.0, 1.41, 22.25], [-2.0, 5.66, 22.25], [-1.99, 4.3, 24.33], [-3.99, 2.8, 24.29], [-4.0, 1.26, 26.24], [-1.91, 5.63, 26.47], [-2.28, 4.26, 28.6], [-4.37, 2.82, 28.04], [-2.0, 5.14, 7.03], [-3.99, 1.94, 7.03], [-6.0, 4.23, 8.28], [-8.0, 2.85, 8.28], [-8.0, 1.42, 10.25], [-6.0, 0.0, 10.25], [-6.0, 4.25, 12.25], [-8.0, 2.83, 12.25], [0.0, 1.41, 14.25], [-6.0, 5.66, 14.25], [-6.0, 4.24, 16.25], [0.0, 2.83, 16.25], [0.0, 1.41, 18.25], [-6.0, 0.0, 18.25], [-6.0, 4.24, 20.25], [0.0, 2.83, 20.25], [0.0, 1.41, 22.25], [-6.0, 5.66, 22.25], [-6.02, 4.22, 24.21], [-0.03, 2.83, 24.25], [-7.92, 1.67, 26.42], [-6.13, 5.62, 26.2], [-6.61, 3.76, 27.73], [-1.85, 1.63, 29.67], [-6.0, 5.14, 7.03], [-7.99, 1.94, 7.03], [-6.38, 1.8, 48.97], [-4.77, 4.51, 48.35], [-6.08, 3.45, 48.84], [-5.51, 0.49, 48.53], [-3.26, 4.12, 48.71], [-0.01, 1.91, 48.53], [-0.65, 4.8, 48.16], [-7.61, 3.54, 47.92], [-0.52, 0.67, 47.42], [-5.57, 0.61, 46.71], [-2.27, 4.53, 47.45], [-2.12, 0.58, 46.77], [-4.86, 4.75, 46.56], [-7.2, 3.42, 46.26], [-7.22, 0.67, 46.25], [-4.68, 2.0, 46.26], [-2.03, 3.32, 46.14], [-2.95, 1.82, 45.85], [-5.55, 3.43, 45.74], [-0.56, 3.44, 45.2], [-7.54, 0.64, 44.58], [-0.5, 2.03, 44.19], [-0.44, 4.86, 44.21], [-3.2, 1.51, 44.12], [-5.46, 3.35, 44.03], [-6.0, 0.54, 43.72], [-4.81, 1.82, 43.49], [-1.81, 1.81, 43.11], [-5.82, 4.64, 42.91], [-0.81, 4.65, 42.53], [-2.0, 3.37, 42.3], [-1.46, 0.52, 41.99], [-7.2, 4.34, 41.9], [-4.42, 2.04, 41.8], [-4.5, 4.85, 41.78], [-3.51, 3.48, 41.4], [-4.55, 0.64, 40.8], [-1.52, 0.65, 40.25], [-6.98, 4.68, 40.21], [-6.12, 0.56, 40.0], [-0.66, 4.87, 39.72], [-3.18, 3.48, 39.7], [-3.18, 0.65, 39.7], [-0.66, 2.04, 39.68], [-6.13, 3.39, 39.39], [-6.98, 1.85, 39.19], [-1.52, 3.48, 39.14], [-4.55, 3.47, 38.6], [-3.51, 0.65, 38.0], [-4.5, 2.02, 37.63], [-4.42, 4.87, 37.6], [-7.2, 1.51, 37.5], [-1.46, 3.35, 37.41], [-2.0, 0.54, 37.1], [-0.81, 1.82, 36.87], [-5.81, 1.81, 36.49], [-1.81, 4.64, 36.29], [-4.81, 4.65, 35.91], [-6.0, 3.37, 35.68], [-5.46, 0.52, 35.38], [-3.2, 4.35, 35.27], [-0.43, 2.04, 35.19], [-0.5, 4.86, 35.16], [-7.52, 3.48, 34.8], [-0.53, 0.65, 34.17], [-5.5, 0.65, 33.65], [-2.96, 4.7, 33.58], [-2.11, 0.57, 33.35], [-4.66, 4.87, 33.1], [-7.19, 3.45, 33.12], [-7.15, 0.66, 33.1], [-4.62, 2.05, 33.13], [-2.11, 3.44, 32.71], [-2.96, 1.88, 32.53], [-5.53, 3.45, 32.6], [-0.51, 3.46, 31.94], [-7.49, 0.68, 31.4], [-0.53, 1.97, 31.05], [-0.04, 4.76, 30.9], [-3.3, 1.56, 30.86], [-5.59, 3.3, 30.87], [-6.05, 0.54, 30.4], [-4.88, 1.84, 30.17], [-6.51, 4.52, 30.04]], "relaxed_positions_A": [[-2.0, 4.23, 8.28], [-4.0, 2.85, 8.28], [-4.0, 1.42, 10.25], [-2.0, 0.0, 10.25], [-2.0, 4.25, 12.25], [-4.0, 2.83, 12.25], [-4.0, 1.41, 14.25], [-2.0, 5.66, 14.25], [-2.0, 4.24, 16.25], [-4.0, 2.83, 16.25], [-4.0, 1.41, 18.25], [-2.0, 0.0, 18.25], [-2.0, 4.24, 20.25], [-4.0, 2.83, 20.25], [-4.0, 1.41, 22.25], [-2.0, 5.66, 22.25], [-2.0, 4.28, 24.32], [-4.01, 2.8, 24.29], [-4.03, 1.23, 26.22], [-1.92, 5.64, 26.46], [-2.27, 4.08, 28.48], [-4.4, 2.77, 28.03], [-2.0, 5.14, 7.03], [-3.99, 1.94, 7.03], [-6.0, 4.23, 8.28], [-8.0, 2.85, 8.28], [-8.0, 1.42, 10.25], [-6.0, 0.0, 10.25], [-6.0, 4.25, 12.25], [-8.0, 2.83, 12.25], [0.0, 1.41, 14.25], [-6.0, 5.66, 14.25], [-6.0, 4.24, 16.25], [0.0, 2.83, 16.25], [0.0, 1.41, 18.25], [-6.0, 0.0, 18.25], [-6.0, 4.24, 20.25], [0.0, 2.83, 20.25], [0.0, 1.41, 22.25], [-6.0, 5.66, 22.25], [-6.04, 4.22, 24.2], [-0.04, 2.82, 24.25], [-7.91, 1.64, 26.41], [-6.15, 5.59, 26.21], [-6.63, 3.73, 27.76], [-1.79, 1.66, 29.7], [-6.0, 5.14, 7.03], [-7.99, 1.94, 7.03], [-6.35, 1.81, 49.0], [-4.75, 4.52, 48.38], [-6.05, 3.46, 48.87], [-5.49, 0.49, 48.56], [-3.24, 4.13, 48.74], [0.02, 1.92, 48.56], [-0.63, 4.8, 48.19], [-7.59, 3.54, 47.95], [-0.5, 0.67, 47.45], [-5.55, 0.62, 46.74], [-2.24, 4.54, 47.48], [-2.1, 0.59, 46.8], [-4.84, 4.76, 46.59], [-7.18, 3.42, 46.29], [-7.19, 0.68, 46.28], [-4.65, 2.0, 46.29], [-2.01, 3.32, 46.17], [-2.93, 1.82, 45.89], [-5.53, 3.43, 45.77], [-0.53, 3.45, 45.23], [-7.52, 0.65, 44.61], [-0.47, 2.03, 44.22], [-0.42, 4.86, 44.24], [-3.18, 1.52, 44.15], [-5.43, 3.36, 44.06], [-5.98, 0.55, 43.75], [-4.79, 1.82, 43.52], [-1.79, 1.82, 43.14], [-5.79, 4.65, 42.94], [-0.79, 4.65, 42.56], [-1.98, 3.37, 42.33], [-1.44, 0.53, 42.02], [-7.18, 4.35, 41.93], [-4.39, 2.05, 41.83], [-4.48, 4.86, 41.81], [-3.48, 3.48, 41.43], [-4.52, 0.65, 40.83], [-1.5, 0.66, 40.28], [-6.95, 4.69, 40.24], [-6.1, 0.56, 40.03], [-0.64, 4.88, 39.75], [-3.16, 3.49, 39.73], [-3.16, 0.65, 39.73], [-0.64, 2.05, 39.71], [-6.1, 3.39, 39.42], [-6.95, 1.86, 39.22], [-1.5, 3.49, 39.17], [-4.52, 3.48, 38.63], [-3.48, 0.65, 38.03], [-4.48, 2.03, 37.66], [-4.39, 4.88, 37.63], [-7.18, 1.52, 37.53], [-1.43, 3.36, 37.44], [-1.98, 0.55, 37.14], [-0.79, 1.82, 36.9], [-5.79, 1.82, 36.52], [-1.79, 4.65, 36.32], [-4.79, 4.65, 35.94], [-5.98, 3.37, 35.71], [-5.44, 0.53, 35.41], [-3.18, 4.37, 35.29], [-0.4, 2.05, 35.22], [-0.48, 4.87, 35.18], [-7.5, 3.48, 34.83], [-0.51, 0.66, 34.2], [-5.47, 0.65, 33.68], [-2.94, 4.7, 33.6], [-2.08, 0.57, 33.36], [-4.63, 4.87, 33.12], [-7.16, 3.46, 33.15], [-7.13, 0.67, 33.12], [-4.6, 2.05, 33.13], [-2.09, 3.44, 32.72], [-2.94, 1.88, 32.55], [-5.5, 3.45, 32.61], [-0.48, 3.47, 31.97], [-7.46, 0.69, 31.42], [-0.49, 1.99, 31.07], [-0.03, 4.77, 30.92], [-3.26, 1.57, 30.86], [-5.57, 3.3, 30.88], [-6.02, 0.53, 30.41], [-4.85, 1.83, 30.19], [-6.5, 4.51, 30.05]], "largest_force_eV_per_A": 0.052}, "notes_on_the_results": {"warnings": ["Alone, the slab of Ge has states deep in its gap, as a face that isn't fully reconstructed does. Its bare levels, the dipole and the work may therefore be far from a real surface's, and so may the line-up where the crystals hardly bond.", "Alone, the slab of Si₃N₄ has states deep in its gap, as a face that isn't fully reconstructed does. Its bare levels, the dipole and the work may therefore be far from a real surface's, and so may the line-up where the crystals hardly bond.", "The joined cell has rearranged, moving an atom of Ge in Ge by 2.6 Å, and another search could end elsewhere.", "The crystals have begun to react or mix, and the values include that. These atoms have lost at least half of their shortest bonds to their own crystal, and are bonded to the other: 1 Ge of Ge (from Ge to N)."]}, "run_times": ["structure search with the learned potential PET-MAD and D3 (132 atoms): 510 s on 16 vCPUs (AMD EPYC).", "r²SCAN+rVV10 potentials and edges of a bulk crystal in our DFT code, 2 runs (2 to 28 atoms): 3 to 8 s each on 16 vCPUs (AMD EPYC).", "HSE06 band edges of a bulk crystal in our DFT code, 2 runs (2 to 28 atoms): 4 to 12 s each on 16 vCPUs (AMD EPYC).", "r²SCAN+rVV10 relaxation of a slab in our DFT code, 5 runs (48 to 132 atoms): 41 to 295 s each on 16 vCPUs (AMD EPYC, Intel Xeon).", "r²SCAN+rVV10 single point of a slab in our DFT code, 5 runs (48 to 132 atoms): 31 to 148 s each on 16 vCPUs (AMD EPYC, Intel Xeon)."]}